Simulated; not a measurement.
{"formula": "CmSb3S6", "space_group": "P2_1/m", "property": "magnetic ground state among collinear orders", "method": {"name": "r²SCAN+rVV10", "program": "dft", "known_error": "On compounds of Ce, Yb and the actinides in our tests, it told rightly whether a magnet has a net moment or is an antiferromagnet in 29 of 41, and gave moments to 30 of 43 that have no magnetic order."}, "notes": ["The moments are spins alone, and a site's is that within a sphere whose radius is about 0.4 of its atom's shortest bond.", "The values with spin–orbit coupling rest on a further run, with no atom moved and the spins started along c. All the others leave it out.", "Nearly all the compounds of Cm from which the hull is built are copies of like elements' compounds, so a missing competing phase is likelier than usual.", "Without spin–orbit coupling, a narrow gap in r²SCAN+rVV10 of a compound of Sb, Te, Hg or Tl can be too wide as well as too narrow."], "caution": "Some of these results are doubtful; see the notes after them.", "values": {"magnetic_order": "antiferromagnetic", "kind_of_order_is_decided_in_this_method": true, "net_moment_μB_per_formula_unit": 0.0, "site_moments_μB": {"Cm": [6.73, -6.73]}, "with_spin_orbit": {"sizes_of_spin_moments_μB": {"Cm": 6.55}}, "without_it_on_the_same_k_points": {"sizes_of_spin_moments_μB": {"Cm": 6.73}}, "list_of_orders": [{"order": "spins opposed in none of the Cm–Cm pairs at 3.84 Å, all at 4.55 Å, all at 7.47 Å and all at 11.58 Å", "energy_meV_per_magnetic_atom": -2.3}, {"order": "the ground state's order (spins opposed in none of the Cm–Cm pairs at 3.84 Å, all at 4.55 Å, all at 7.47 Å and none at 11.58 Å)", "energy_meV_per_magnetic_atom": -2.2}, {"order": "spins opposed in none of the Cm–Cm pairs at 3.84 Å, all at 4.55 Å, none at 7.47 Å and none at 11.58 Å", "energy_meV_per_magnetic_atom": -2.1}, {"order": "spins opposed in none of the Cm–Cm pairs at 3.84 Å, all at 4.55 Å, none at 7.47 Å and all at 11.58 Å", "energy_meV_per_magnetic_atom": -2.0}, {"order": "spins opposed in all of the Cm–Cm pairs at 3.84 Å, half at 4.55 Å, half at 7.47 Å and none at 11.58 Å", "energy_meV_per_magnetic_atom": -1.4}, {"order": "parallel spins", "energy_meV_per_magnetic_atom": 0}]}, "structure": {"cell": {"a": 11.282, "b": 3.842, "c": 11.576, "beta": 99.22}, "sites": [["Cm", "2e", 0.1846, 0.25, 0.0242], ["Sb", "2e", 0.3364, 0.25, 0.4117], ["Sb", "2e", 0.58, 0.25, 0.1647], ["Sb", "2e", 0.9773, 0.25, 0.7022], ["S", "2e", 0.1194, 0.25, 0.4438], ["S", "2e", 0.2722, 0.25, 0.7916], ["S", "2e", 0.6236, 0.25, 0.4452], ["S", "2e", 0.6212, 0.25, 0.9627], ["S", "2e", 0.7911, 0.25, 0.7861], ["S", "2e", 0.9585, 0.25, 0.114]], "relaxed_in": "r²SCAN+rVV10", "starting_structure": "a guess, made by putting other elements into another crystal's structure, with its cell estimated from like compounds, by learned potentials and a fit to DFT's volumes"}, "ground_state": {"method": "r²SCAN+rVV10", "program": "dft", "energy_above_hull_meV_per_atom": 3}, "notes_on_the_results": {"notes": ["By their coarse meshes of k-points, the list's energies can be several meV off.", "Spins are parallel out to 3.84 Å, and opposed in all of the Cm–Cm pairs at 4.54 Å. The spins form alternating (100) layers, 4.1 to 7.0 Å apart.", "This is the lowest state found from ten collinear starts. The list's distances and energies, per Cm, are from rougher runs with fewer k-points, on the structure relaxed from parallel spins. With the two compared states relaxed and with the full k-points, this state lies 2.3 meV per Cm below parallel spins. The list leaves out further states, from −1.3 up."]}}